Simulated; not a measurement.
{"material": "A monolayer of GeSe, of SnS's type, at +2% strain along x (with y held), with 180° walls", "series": ["180° walls in a monolayer of GeSe: the strain along x (with y held) changes"], "method": "Plane-wave PAW DFT in VASP, with static nuclei and no spin or spin–orbit coupling, for a free-standing layer. The layer's type of structure is assumed, and it may never have been made in that form. Stripes of the two polarities, with two uncharged walls along the first lattice vector, are relaxed in r²SCAN+rVV10, PBEsol and LDA, each on its own uniform layer's lattice, at 600 eV and 8×1 k-points in the wider cell. The starts aren't shaken, so a wall may be at a minimum or at the top of its barrier to motion, and no reconstruction was searched for. The FFT grids are set by hand, so that compared runs share them, and VASP warns wherever one is under its accurate size.", "definitions": "The layer has two puckered planes, in a rectangular cell of 4 atoms. Its polar shift is the metals' along x (armchair), against the chalcogens that they face across the layer. A wall's energy is half the stripes' over the uniform layer's in the same cell, per length, and is negative if stripes are preferred. It's a lone wall's only where the stripes reach nearly the whole uniform shift. Its width is twice the uniform shift over the steepest gradient between rows, and so can't be much under their spacing.", "known_errors": ["These walls weren't checked against measurements. Their energy follows the depth of the polar well, which differs widely between the methods."], "walls that start on a row with an upper metal, in a period of 6 cells": {"energy_of_a_wall_meV_per_A": {"r²SCAN+rVV10": 191.81, "PBEsol": 40.78, "LDA": 38.01}, "share_of_the_uniform_shift_that_the_stripes_reach": {"r²SCAN+rVV10": 1.06, "PBEsol": 0.58, "LDA": 0.4}, "r²SCAN+rVV10": {"distance_between_walls_A": 11.3, "polar_shift_of_each_row_A": [0.0, 0.564, 0.663, 0.613, 0.663, 0.564, 0.0, -0.564, -0.663, -0.613, -0.663, -0.564], "polar_shift_with_no_walls_A": 0.624}}, "walls that start on a row with an upper metal, in a period of 10 cells": {"energy_of_a_wall_meV_per_A": {"r²SCAN+rVV10": 190.48, "PBEsol": 46.86, "LDA": 45.7}, "width_A": {"r²SCAN+rVV10": 4.3, "PBEsol": 8.8, "LDA": 9.5}, "share_of_the_uniform_shift_that_the_stripes_reach": {"r²SCAN+rVV10": 1.08, "PBEsol": 0.95, "LDA": 0.93}, "r²SCAN+rVV10": {"distance_between_walls_A": 18.9, "polar_shift_of_each_row_A": [0.0, 0.567, 0.672, 0.618, 0.615, 0.622, 0.615, 0.618, 0.672, 0.567, 0.0, -0.567, -0.672, -0.618, -0.615, -0.622, -0.615, -0.618, -0.672, -0.567], "polar_shift_with_no_walls_A": 0.624}}, "walls that start between two rows, in a period of 6 cells": {"energy_of_a_wall_meV_per_A": {"r²SCAN+rVV10": 165.75, "PBEsol": 40.78, "LDA": 38.03}, "share_of_the_uniform_shift_that_the_stripes_reach": {"r²SCAN+rVV10": 1.01, "PBEsol": 0.56, "LDA": 0.38}, "r²SCAN+rVV10": {"distance_between_walls_A": 11.3, "polar_shift_of_each_row_A": [-0.362, 0.362, 0.527, 0.632, 0.632, 0.527, 0.362, -0.362, -0.527, -0.632, -0.632, -0.527], "polar_shift_with_no_walls_A": 0.624}}, "walls that start between two rows, in a period of 10 cells": {"energy_of_a_wall_meV_per_A": {"r²SCAN+rVV10": 162.69, "PBEsol": 46.86, "LDA": 45.69}, "width_A": {"r²SCAN+rVV10": 4.0, "PBEsol": 8.0, "LDA": 8.8}, "share_of_the_uniform_shift_that_the_stripes_reach": {"r²SCAN+rVV10": 1.03, "PBEsol": 0.95, "LDA": 0.93}, "r²SCAN+rVV10": {"distance_between_walls_A": 18.9, "polar_shift_of_each_row_A": [-0.368, 0.368, 0.532, 0.643, 0.609, 0.615, 0.615, 0.609, 0.643, 0.532, 0.368, -0.368, -0.532, -0.643, -0.609, -0.615, -0.615, -0.609, -0.643, -0.532], "polar_shift_with_no_walls_A": 0.624}}, "lower_wall_in_the_wider_stripes": {"r²SCAN+rVV10": "between two rows", "PBEsol": "too close to tell", "LDA": "too close to tell"}, "methods_agree_on_its_energy's_sign": "yes", "r²SCAN+rVV10_structure_of_the_wider_stripes_with_walls_between_two_rows": {"cell_A": [[4.7081, 0.0, 0.0], [0.0, 37.7233, 0.0], [0.0, 0.0, 17.0]], "fractional_positions": {"Ge": "0.8933 0.9941 0.5660; 0.6976 0.0559 0.4340; 0.2174 0.1012 0.5754; 0.7368 0.1521 0.4244; 0.2381 0.2011 0.5763; 0.7395 0.2505 0.4235; 0.2395 0.2995 0.5765; 0.7381 0.3489 0.4237; 0.2368 0.3979 0.5756; 0.7174 0.4488 0.4246; 0.1976 0.4941 0.5660; 0.3933 0.5559 0.4340; 0.8735 0.6012 0.5754; 0.3541 0.6521 0.4244; 0.8528 0.7011 0.5763; 0.3514 0.7505 0.4235; 0.8514 0.7995 0.5765; 0.3528 0.8489 0.4237; 0.8541 0.8979 0.5756; 0.3735 0.9488 0.4246", "Se": "0.6195 0.0536 0.5784; 0.9715 0.9964 0.4216; 0.6002 0.1511 0.5677; 0.1045 0.1016 0.4308; 0.6088 0.2503 0.5679; 0.1088 0.2011 0.4319; 0.6088 0.3489 0.5681; 0.1088 0.2997 0.4321; 0.6045 0.4484 0.5692; 0.1002 0.3989 0.4323; 0.4715 0.5536 0.5784; 0.1195 0.4964 0.4216; 0.4907 0.6511 0.5677; 0.9865 0.6016 0.4308; 0.4821 0.7503 0.5679; 0.9821 0.7011 0.4319; 0.4821 0.8489 0.5681; 0.9821 0.7997 0.4321; 0.4865 0.9484 0.5692; 0.9907 0.8989 0.4323"}}, "run_times": ["r²SCAN+rVV10 relaxation in VASP, 13 runs (4 to 40 atoms): 598 to 10,468 s each on 32 vCPUs (AMD EPYC, Intel Xeon).", "r²SCAN+rVV10 relaxation in VASP, 3 runs (4 atoms): 215 to 2,810 s each on 16 vCPUs (AMD EPYC, Intel Xeon).", "PBEsol relaxation in VASP, 3 runs (4 atoms): 143 to 417 s each on 8 vCPUs (AMD EPYC, Intel Xeon).", "PBEsol relaxation in VASP (4 atoms): 330 s on 16 vCPUs (Intel Xeon).", "PBEsol relaxation in VASP, 9 runs (24 to 40 atoms): 279 to 5,358 s each on 32 vCPUs (AMD EPYC, Intel Xeon).", "LDA relaxation in VASP, 3 runs (4 atoms): 137 to 392 s each on 8 vCPUs (AMD EPYC, Intel Xeon).", "LDA relaxation in VASP (4 atoms): 343 s on 16 vCPUs (AMD EPYC).", "LDA relaxation in VASP, 10 runs (24 to 40 atoms): 400 to 3,307 s each on 32 vCPUs (AMD EPYC, Intel Xeon)."]}